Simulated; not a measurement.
{"property": "nucleation of a metal on a surface: a small cluster, flat against heaped", "metal": "Sb", "atoms": 2, "substrate": "α-cristobalite SiO₂(101) with 4.9 single silanols per nm²", "series": ["Sb clusters on α-cristobalite SiO₂(101) with 4.9 single silanols per nm², by the number of atoms", "Clusters of 2 atoms on α-cristobalite SiO₂(101) with 4.9 single silanols per nm², by the metal", "Clusters of 2 Sb atoms, by the substrate"], "slab": "The slab was cut from the bulk crystal, with two sheets of tetrahedra. Its lowest layers are held at the bulk's places, and their cut bonds are capped with H. Its top was annealed with the learned potential PET-MAD-S 1.6, and r²SCAN+rVV10 then chose among several forms. Its cell has 112 atoms.", "method": "Plane-wave PAW DFT, with a dipole correction, a 2×2 k-mesh and 0.03 eV of Gaussian smearing, from which the energies are extrapolated to none. r²SCAN+rVV10 (cutoff 570 eV) chose the structures. PBEsol (510 eV) and rev-vdW-DF2 (510 eV) relaxed those again wherever they give a value, with no wider search. All are on r²SCAN+rVV10's lattice. HSE06+D3(BJ) (510 eV) gives single points on r²SCAN+rVV10's structures. In the DFT code each final energy had a search for lower electronic states with collinear spins, which doesn't try every magnetic order. There is no spin–orbit, zero-point or thermal term, and no vibrations were calculated. The free atom is in each method's lowest state, which needn't be the real atom's.", "search": "The learned potentials PET-MAD-S v1.6.0 and PET-OMat-S v1.0.0 (with D3) and a third one relaxed 350 random, grown and altered starts, and any that split or came within 4.3 Å of its periodic image was dropped. r²SCAN+rVV10 at 450 eV on a 1×1 k-mesh shifted off Γ began to relax 16 of their low structures, and went on with 8, of which 4 had the full settings. A potential also chose some of the relaxations' steps, but every structure here ends on DFT's own forces (at most 0.06 eV/Å, or 0.08 in the other relaxed methods).", "definitions": "A cluster is heaped if an atom sits on top of others, or stands over 1.2 Å above one and clearly further from the slab, so an upright one counts. Any other is called flat, and can be tilted, puckered or even three-dimensional. Either may be a saddle. One under which a bond of the slab has parted counts apart, as reacted. Reactions, alloying and defects weren't searched for. But for their difference, the energies are of the lower of flat and heaped, and a positive binding is a gain.", "known_errors": "This method missed our own marks against measurements. In r²SCAN+rVV10, dimers' binding on metals had a median error of 47% (0.09 eV; always guessing the measured median gives 34%), too strong in 6 of 14, with the right sign in 10 of 11 changes over 0.1 eV. Lone atoms' binding, nearly all on metals, had a median error of 26% (0.53 eV; always guessing the measured median gives 15%), too strong in 21 of 26, with the right sign in 48 of 62 changes over 0.1 eV. Whether the flat cluster of six is the lower gave the observed wetting in 50 of 59 pairs, and wrongly said 'wets' in 9 and 'does not wet' in 0, while guessing that metals alone are wetted gets 50. No nitride, silica or passivated face was among these. A search of twice the effort from another seed, on 25 random pairs of this sort, ended over 0.1 eV lower for 8 of 129 structures and as much higher for 1 (by at most 1.2 eV, or 11% of that one's binding against free atoms). It found 6 forms that the first hadn't, and missed 3. With a denser mesh (and a metal one layer thicker) or a wider sheet, the binding per atom of 12 clusters of four against free atoms moved by at most 0.09 eV (2%). Heaped less flat moved by at most 0.11 eV (10% of its mean size), but for one case whose new search missed the lowest heap, by 2.0 eV.", "energies_eV": {"heaped less flat, for the whole cluster (positive if flat is lower)": {"r²SCAN+rVV10": 0.08, "PBEsol": 0.03, "rev-vdW-DF2": 0.07, "HSE06+D3(BJ)": 0.11}, "binding per atom, against lone adatoms": {"r²SCAN+rVV10": 1.41, "PBEsol": 1.79, "rev-vdW-DF2": 1.65, "HSE06+D3(BJ)": 1.39}, "binding of the last atom, against a lone adatom": {"r²SCAN+rVV10": 2.83, "PBEsol": 3.58, "rev-vdW-DF2": 3.3, "HSE06+D3(BJ)": 2.77}, "binding per atom, against free atoms": {"r²SCAN+rVV10": 1.61, "PBEsol": 1.83, "rev-vdW-DF2": 1.84, "HSE06+D3(BJ)": 1.69}}, "agreement_on_the_sign": {"heaped less flat, for the whole cluster (positive if flat is lower)": "too close to tell, as a value is within 0.05 eV of zero", "binding per atom, against lone adatoms": "all 4 methods agree"}, "structures_in_r²SCAN+rVV10": {"surface_cell_ang": [[12.86, 0.0], [-2.05, 12.69]], "flat": {"shape": "a line", "raised_atoms": 0, "distances_between_neighbours_ang": [2.49], "each_atom's_nearest_in_the_slab_ang": ["H 3.02", "H 3.04"], "heights_over_the_clean_slab's_highest_atom_but_H_ang": [1.88, 1.92], "largest_move_of_a_slab_atom_but_H_ang": 0.36, "bader_charge_e": 0.09, "atoms'_Hirshfeld_moments_muB": [0.0, 0.0], "moment_of_the_cell_muB": 0.0, "highest_filled_and_lowest_empty_level_on_the_mesh_from_the_vacuum_eV": [-6.09, -3.73], "binding_within_the_cluster_lifted_off_and_frozen_eV": 2.82, "binding_of_that_frozen_cluster_to_the_slab_eV": 0.39, "distance_to_its_periodic_image_ang": 11.0, "atoms_from_its_middle_ang": ["Sb -0.98 0.77 -0.02", "Sb 0.98 -0.77 0.02"], "nearest_slab_atoms_ang": ["H 1.44 1.84 -1.48", "O -2.36 1.03 -3.22"]}, "heaped": {"shape": "a line", "raised_atoms": 1, "distances_between_neighbours_ang": [2.48], "each_atom's_nearest_in_the_slab_ang": ["H 3.00", "H 3.09"], "heights_over_the_clean_slab's_highest_atom_but_H_ang": [3.33, 1.5], "largest_move_of_a_slab_atom_but_H_ang": 0.17, "bader_charge_e": 0.08, "atoms'_Hirshfeld_moments_muB": [0.0, 0.0], "moment_of_the_cell_muB": 0.0, "highest_filled_and_lowest_empty_level_on_the_mesh_from_the_vacuum_eV": [-6.07, -3.62], "binding_within_the_cluster_lifted_off_and_frozen_eV": 2.82, "binding_of_that_frozen_cluster_to_the_slab_eV": 0.31, "distance_to_its_periodic_image_ang": 11.4, "atoms_from_its_middle_ang": ["Sb -0.80 -0.25 0.92", "Sb 0.80 0.25 -0.92"], "nearest_slab_atoms_ang": ["H -2.13 -0.19 -1.77"]}}, "states_in_HSE06+D3(BJ)": {"flat": {"moment_of_the_cell_muB": 0.0, "highest_filled_and_lowest_empty_level_on_the_mesh_from_the_vacuum_eV": [-6.28, -3.45]}, "heaped": {"moment_of_the_cell_muB": 0.0, "highest_filled_and_lowest_empty_level_on_the_mesh_from_the_vacuum_eV": [-6.25, -3.36]}, "clean slab": {"band_edges_from_the_vacuum_on_a_2x2_mesh_through_Gamma_eV": [-9.17, -1.4]}, "D3's_part_of_heaped_less_flat_which_can_jump_with_coordination_eV": 0.09}, "lone_adatom": {"binding_against_the_free_atom_eV": {"r²SCAN+rVV10": 0.19, "PBEsol": 0.04, "rev-vdW-DF2": 0.19, "HSE06+D3(BJ)": 0.3}, "in_r²SCAN+rVV10": {"each_atom's_nearest_in_the_slab_ang": ["H 3.45"], "heights_over_the_clean_slab's_highest_atom_but_H_ang": [1.59], "largest_move_of_a_slab_atom_but_H_ang": 0.09, "bader_charge_e": 0.05, "atoms'_Hirshfeld_moments_muB": [2.8], "moment_of_the_cell_muB": 3.0, "highest_filled_and_lowest_empty_level_on_the_mesh_from_the_vacuum_eV": [-5.66, -3.09]}}, "free_atom's_unpaired_electrons": {"r²SCAN+rVV10": 3.0, "PBEsol": 3.0, "rev-vdW-DF2": 3.0, "HSE06+D3(BJ)": 3.0}, "clean_slab_in_r²SCAN+rVV10": {"band_edges_from_the_vacuum_on_a_2x2_mesh_through_Gamma_eV": [-8.31, -1.59]}, "run_times": ["relaxations with a learned potential, and not DFT, 6 runs (113 to 114 atoms): 1 to 13 s each on one shared H100.", "search for a cluster's structures on the learned potential PET-MAD-S v1.6.0, 2 runs (113 to 114 atoms): 510 to 512 s each on 8 vCPUs (AMD EPYC, Intel Xeon).", "search for a cluster's structures on the learned potential PET-OMat-S v1.0.0, 2 runs (113 to 114 atoms): 652 to 879 s each on 8 vCPUs (AMD EPYC, Intel Xeon).", "r²SCAN+rVV10 points of a first look at a cluster, in the DFT code, 9 runs (113 to 114 atoms): 84 to 437 s each on 8 vCPUs (AMD EPYC, Intel Xeon).", "r²SCAN+rVV10 points of a first look at a cluster (first steps chosen on PET-MAD-S v1.6.0, corrected to them), in the DFT code, 9 runs (113 to 114 atoms): 93 to 476 s each on 8 vCPUs (AMD EPYC, Intel Xeon).", "r²SCAN+rVV10 points of a first look at a cluster (first steps chosen on PET-OMat-S v1.0.0, corrected to them), in the DFT code, 6 runs (113 to 114 atoms): 132 to 347 s each on 8 vCPUs (AMD EPYC, Intel Xeon).", "r²SCAN+rVV10 points that relax a cluster, in the DFT code, 8 runs (113 to 114 atoms): 54 to 629 s each on 8 vCPUs (AMD EPYC, AMD EPYC 9755, Intel Xeon).", "r²SCAN+rVV10 points that relax a cluster (first steps chosen on PET-MAD-S v1.6.0, corrected to them), in the DFT code, 2 runs (113 to 114 atoms): 75 to 479 s each on 8 vCPUs (AMD EPYC).", "r²SCAN+rVV10 points that relax a cluster, with the search for lower states, in the DFT code, 6 runs (113 to 114 atoms): 148 to 434 s each on 16 vCPUs (AMD EPYC, Intel Xeon).", "PBEsol points that relax a cluster, with the search for lower states, in the DFT code, 3 runs (113 to 114 atoms): 142 to 437 s each on 16 vCPUs (AMD EPYC, Intel Xeon).", "rev-vdW-DF2 points that relax a cluster, with the search for lower states, in the DFT code, 3 runs (113 to 114 atoms): 236 to 356 s each on 16 vCPUs (AMD EPYC 9755, Intel Xeon, Intel Xeon 6975P-C).", "HSE06+D3(BJ) single point of a cluster on its slab, with the search for lower states, in the DFT code, 3 runs (113 to 114 atoms): 881 to 1,903 s each on 32 vCPUs (AMD EPYC 9755, Intel Xeon).", "r²SCAN+rVV10 single points of a cluster lifted off its slab, with the search for lower states, in the DFT code, 2 runs (2 atoms): 79 to 113 s each on 8 vCPUs (AMD EPYC 9755).", "r²SCAN+rVV10 relaxation of a clean slab (112 atoms): 195 s on 16 vCPUs (AMD EPYC).", "test of whether clusters break a slab's bonds, on the learned potential PET-MAD-S v1.6.0 (116 atoms): 272 s on 4 vCPUs (AMD EPYC).", "test of whether clusters break a slab's bonds, on the learned potential PET-OMat-S v1.0.0 (116 atoms): 469 s on 4 vCPUs (AMD EPYC).", "drawing of a cluster's random starts, 14 runs (113 to 118 atoms): 2 to 3 s each on 4 vCPUs (AMD EPYC, Intel Xeon).", "PBEsol relaxation of a clean slab, 2 runs (112 atoms): 44 to 84 s each on 16 vCPUs (AMD EPYC).", "rev-vdW-DF2 relaxation of a clean slab, 2 runs (112 atoms): 49 to 113 s each on 16 vCPUs (AMD EPYC).", "r²SCAN+rVV10 single point of a clean slab, with the search for lower states, in the DFT code (112 atoms): 94 s on 16 vCPUs (AMD EPYC).", "r²SCAN+rVV10 states of a free atom in the DFT code (1 atoms): 58 s on 8 vCPUs (AMD EPYC).", "r²SCAN+rVV10 single point of a clean slab, for its band edges, in the DFT code (112 atoms): 8 s on one H200.", "PBEsol single point of a clean slab, with the search for lower states, in the DFT code (112 atoms): 57 s on 16 vCPUs (AMD EPYC).", "PBEsol states of a free atom in the DFT code (1 atoms): 46 s on 8 vCPUs (Intel Xeon).", "rev-vdW-DF2 single point of a clean slab, with the search for lower states, in the DFT code (112 atoms): 94 s on 16 vCPUs (AMD EPYC).", "rev-vdW-DF2 states of a free atom in the DFT code (1 atoms): 109 s on 8 vCPUs (Intel Xeon).", "HSE06+D3(BJ) single point of a clean slab, with the search for lower states, in the DFT code (112 atoms): 38 s on one H200.", "HSE06+D3(BJ) states of a free atom in the DFT code (1 atoms): 38 s on 8 vCPUs (Intel Xeon).", "HSE06+D3(BJ) single point of a clean slab, for its band edges, in the DFT code (112 atoms): 12 s on one H200."]}